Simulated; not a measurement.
{"series": "Core-level shifts of the host's atoms around a guest on a site of In next to Zn on a site of Ga in In₀.₅Ga₀.₅As, with In and Ga in alternate (001) planes (the real alloy is mostly random)", "what_changes": "the guest and the charge, and with them at times the shape or the kind of site", "about": "These values are gathered from the members' own records, and the series may have further members that aren't given here. A pair of members is compared in the methods that have both. The methods disagree on it if two put it in opposite orders, each by more than any stated margin, and it's otherwise too close to tell if one is within that margin. Signs are counted likewise. A percentage is null where the mean size is within the margin. Agreement between methods doesn't show that they're right.", "quantities": [{"quantity": "the As 3d shift of any As that is bonded to H, or else of the defect's own As, or else of the one whose bonds it changes most, or if our count of bonds finds none, of the one within 5.5 Å that has the largest initial-state shift, against its own site in the perfect crystal (or, if it's on none, the mean of the sites), in eV", "methods_and_checks": ["Each is a ΔSCF shift in VASP, with a whole core hole, on r²SCAN's structure in a cell of 216 sites, and is positive for a higher binding energy. A small v is a vacancy. This method missed its lab check: r²SCAN's shifts of hosts' atoms were a mean 56% off those measured for the same bonds at surfaces, at interfaces and in films, mostly too large at charged defects and too small at neutral ones, and its shifts of guests were 89% off. That of Si–H in silicon had the wrong sign, and no metal's line was checked. This PAW file for As freezes the shallow 3d shell that holds the hole, which can put its shifts off, above all beside O or F. With one k-point, atoms that should be alike beside a deep defect in silicon can differ in their places and shifts, and the most shifted of them is the one given. This host's narrow gap probably gives it the same error."], "members": [{"member": "Si_In–Zn_Ga(0)", "note": "The As is on or near a site of its own, 2.4 Å from the nearest part of the defect, and has 1 Si at 2.39 Å, 1 Ga at 2.52 Å, 1 Zn at 2.54 Å and 1 In at 2.65 Å. Another As's initial-state shift in r²SCAN is the other way, -0.32 eV against this one's +0.14.", "r²SCAN": 0.18, "HSE06": 0.17, "PBEsol": 0.16}, {"member": "Sn_In–Zn_Ga(0)", "note": "The As is on or near a site of its own, 2.5 Å from the nearest part of the defect, and has 1 Ga at 2.48 Å, 1 Zn at 2.51 Å, 1 Sn at 2.60 Å and 1 In at 2.63 Å. Another As's initial-state shift in r²SCAN is the other way, -0.30 eV against this one's +0.09.", "r²SCAN": 0.08, "HSE06": 0.08, "PBEsol": 0.08}], "agreement": {"margin": 0.1, "all methods": {"on_each_member's_sign": {"agree": 1, "disagree": 0, "too_close_to_tell": 1}, "on_each_pair's_order": {"agree": 0, "disagree": 0, "too_close_to_tell": 1}}, "HSE06 against r²SCAN": {"on_each_member's_sign": {"agree": 1, "disagree": 0, "too_close_to_tell": 1}, "on_each_pair's_order": {"agree": 0, "disagree": 0, "too_close_to_tell": 1}, "mean_difference": -0.005, "mean_absolute_difference_as_percent_of_the_mean_size": 3.8, "mean_absolute_difference_in_changes_between_members_as_percent_of_their_mean_size": null}, "PBEsol against r²SCAN": {"on_each_member's_sign": {"agree": 1, "disagree": 0, "too_close_to_tell": 1}, "on_each_pair's_order": {"agree": 0, "disagree": 0, "too_close_to_tell": 1}, "mean_difference": -0.01, "mean_absolute_difference_as_percent_of_the_mean_size": 7.7, "mean_absolute_difference_in_changes_between_members_as_percent_of_their_mean_size": null}}}]}